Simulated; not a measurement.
{"property": "how strain changes a point defect's energies", "host": "bixbyite In2O3", "formula": "In2O3", "defect": "Zn on a site of In", "symbol": "Zn_In", "method": "Plane-wave PAW DFT, in a supercell of 160 sites with one k-point away from Γ, Gaussian smearing of 0.01 eV and no symmetry, at 0 K and without vibrations, dispersion or spin–orbit coupling. Each charge starts from its own lowest site, structure and spin, which a search of many sites, rebonded shapes and random moves had found in r²SCAN and HSE06, without strain and with an older build. HSE06 relaxed the atoms to 0.005 eV/Å without strain, and to 0.01 at each strain of the series. DD-r²SCAN and r²SCAN each moved the atoms again, without strain. Each method has its own lattice and elastic constants, and its cutoff's middle is 510 eV in HSE06, 570 eV in DD-r²SCAN and 570 eV in r²SCAN. DD-r²SCAN is a dielectric-dependent global hybrid on r²SCAN, whose 23.2% of exact exchange is the inverse of r²SCAN's optical permittivity. Each relaxed cell was searched for lower electronic states. A strained one starts from the unstrained structure and magnetic order, so another form may come lower under strain. Dipoles come from the stress less the perfect supercell's, averaged over the defect's own symmetry. Charged formation energies have Kumagai and Oba's correction, with r²SCAN's static permittivity and its slope in the strain. Their dipoles take the band edge's own slope, in place of the program's estimated offset.", "known_error": "Against measurements, and as a share of their mean size, HSE06 missed the volumes of 12 dopants in Si, Ge, GaAs and diamond by 20% on average, the pressure shifts of 16 levels in Si, Ge, GaAs and InP by 19%, and the traceless dipoles of 6 defects in Si and diamond by 26%, with every clear sign right. Most of those levels' shifts are largely the band's own. No other host was checked, and so no oxide or nitride.", "definitions": "Strain and stress are positive in tension. The conventional cell's a lies along x and its b in the plane of x and y, and tensors are listed as xx, yy, zz, yz, xz and xy. The elastic dipole is minus the formation energy's slope in the strain, with the atoms' chemical potentials fixed. The relaxation volume is that energy's slope in the pressure, where 1 Å³ is 6.24 meV/GPa. It's the crystal's change of volume at a fixed number of sites. An atom's listed neighbours are only its nearest, and may leave out bonds that are over about a tenth longer. A charged defect's values depend on where its electrons go, and have the Fermi level tied to the valence band's top unless they name the conduction band. Where a strain splits either edge, dipoles and slopes take its mean, while the series takes the highest valence state and the lowest conduction one. Under biaxial strain the crystal is a film on the named plane with a free face, and under uniaxial stress a bar along the named direction with free sides, both by linear elasticity. Slopes are for the printed orientation under each equivalent plane or direction. The series takes at each sign the one that lowers the energy most, as if the defect could turn. The values hold only for the printed form and its copies under the host's symmetry. Any form on an unlike site or along an unlike bond wasn't strained, though it can lie close in energy and have slopes of the other sign.", "notes": ["By the search it can also take the charge 0 and +1, at which it wasn't strained."], "host_crystal": {"space_group": "Ia-3", "a_b_c_Å": {"HSE06": [10.139, 10.139, 10.139], "DD-r²SCAN": [10.079, 10.079, 10.079], "r²SCAN": [10.157, 10.157, 10.157]}, "volume_per_atom_Å3": {"HSE06": 13.03, "DD-r²SCAN": 12.8, "r²SCAN": 13.1}, "bulk_modulus_GPa": {"HSE06": 171, "DD-r²SCAN": 186, "r²SCAN": 169}, "elastic_constants_in_HSE06_GPa": {"C11": 260, "C12": 127, "C44": 67}, "band_gap_eV": {"HSE06": 2.64, "DD-r²SCAN": 3.67, "r²SCAN": 1.67}, "gap_under_pressure_meV_per_GPa": {"HSE06": 37.1, "DD-r²SCAN": 35.6, "r²SCAN": 33.7}, "dipole_to_add_per_unit_charge_for_the_conduction_band_in_HSE06_eV": [6.3, 6.3, 6.3, 0.0, 0.0, 0.0]}, "states": [{"charge": -1, "net_spin_μB": 0, "structure_in_HSE06": {"point_group_within_0.1_Å": "-3", "in_words": "One Zn has 6 O at 2.17 Å, and lies on a site of In, which in the perfect crystal has 6 neighbours at a mean 2.18 Å.", "nearest_atoms_Å": ["Zn 0.00 0.00 0.00", "O -1.34 -1.41 -0.96", "O 0.96 -1.34 1.41", "O -0.96 1.34 -1.41", "O -1.41 0.96 1.34", "O 1.34 1.41 0.96", "O 1.41 -0.96 -1.34"]}, "Bader_charges_and_volumes_in_HSE06": "Zn +1.39 e and 9.6 Å³; the perfect host's In +1.97 e and 12.1 Å³; the perfect host's O -1.32 e and 13.6 Å³", "elastic_dipole_eV": {"HSE06": [-3.3, -3.3, -3.3, -0.3, -0.3, 0.3], "DD-r²SCAN": [-3.8, -3.8, -3.8, -0.4, -0.4, 0.4], "r²SCAN": [-4.0, -4.0, -4.0, -0.3, -0.3, 0.3]}, "relaxation_volume_Å3": {"HSE06": -3.1, "DD-r²SCAN": -3.3, "r²SCAN": -3.8}, "relaxation_volume_with_the_Fermi_level_at_the_conduction_band_Å3": {"HSE06": -9.0, "DD-r²SCAN": -8.9, "r²SCAN": -9.2}, "slopes_of_the_formation_energy": {"meV_per_%_of_biaxial_strain": {"(0 0 1), (0 1 0), (1 0 0)": {"HSE06": 34, "DD-r²SCAN": 37, "r²SCAN": 40}}, "meV_per_%_of_strain_under_uniaxial_stress": {"[1 1 0], [1 0 -1], [0 1 -1]": {"HSE06": 8, "DD-r²SCAN": 8, "r²SCAN": 10}, "[1 -1 0], [1 0 1], [0 1 1]": {"HSE06": 15, "DD-r²SCAN": 18, "r²SCAN": 18}}}}], "agreement_of_the_methods": "Each of the defect's volumes and slopes has 3 methods. Of the 5 that aren't close to zero, they agree on every sign, and their range is a median 17% of the largest size.", "series_in_HSE06": {"hydrostatic_pressure": {"volume_change_%": [-1.5, 0.0, 1.5], "pressure_GPa": [2.66, 0.0, -2.47], "band_gap_eV": [2.734, 2.637, 2.543], "charge_-1": {"change_in_formation_energy_meV": [-52, 0, 45], "mean_distance_from_Zn_to_its_6_nearest_O_Å": [2.158, 2.173, 2.187]}}, "biaxial_strain_on_(0 0 1)_unless_another_is_named": {"strain_%": [-2.0, -1.0, 0.0, 1.0, 2.0], "stress_GPa": [-5.54, -2.7, 0.0, 2.56, 4.99], "volume_change_per_unit_strain": 1.02, "band_gap_eV": [2.72, 2.685, 2.637, 2.558, 2.467], "rise_of_the_valence_top_beyond_its_mean_slope_meV": [38, 15, 0, 13, 33], "charge_-1": {"change_in_formation_energy_meV": [-118, -52, 0, 17, 20], "mean_distance_from_Zn_to_its_6_nearest_O_Å": [2.154, 2.163, 2.173, 2.183, 2.195]}}, "uniaxial_stress_along_[1 1 0]_unless_another_is_named": {"strain_%": [-1.0, 0.0, 1.0], "stress_GPa": [-1.81, 0.0, 1.74], "volume_change_per_unit_strain": 0.35, "band_gap_eV": [2.654, 2.637, 2.612], "rise_of_the_valence_top_beyond_its_mean_slope_meV": [5, 0, 3], "charge_-1": {"direction": ["[1 -1 0]", null, "[1 1 0]"], "change_in_formation_energy_meV": [-22, 0, 3], "mean_distance_from_Zn_to_its_6_nearest_O_Å": [2.17, 2.173, 2.176]}}}, "run_times": ["HSE06 relaxation and search for lower states of the perfect supercell, in the DFT code (160 atoms): 33 s on one H200.", "HSE06 relaxation and search for lower states, in the DFT code (160 atoms): 1,496 s on 16 vCPUs (AMD EPYC).", "HSE06 relaxations and searches for lower states under strain of the perfect supercell, in the DFT code (160 atoms): 53 s on one H100.", "HSE06 relaxations and searches for lower states under strain of the perfect supercell, in the DFT code, 3 runs (160 atoms): 62 to 116 s each on one H200.", "HSE06 relaxations and searches for lower states under strain, in the DFT code (160 atoms): 6,717 s on 16 vCPUs (AMD EPYC).", "DD-r²SCAN relaxation and search for lower states of the perfect supercell, in the DFT code (160 atoms): 50 s on one H100.", "DD-r²SCAN relaxation and search for lower states, in the DFT code (160 atoms): 3,643 s on 16 vCPUs (Intel Xeon).", "r²SCAN relaxation and search for lower states of the perfect supercell, in the DFT code (160 atoms): 91 s on 16 vCPUs (AMD EPYC).", "r²SCAN relaxation and search for lower states, in the DFT code (160 atoms): 156 s on 16 vCPUs (Intel Xeon)."]}